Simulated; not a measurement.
{"property": "binding of a point defect to a dislocation", "host": "Mo", "host_structure": "bcc", "dislocation": "1/2⟨111⟩ 71° mixed dislocation", "burgers_vector": "1/2⟨111⟩, 2.71 Å long", "line": "⟨111⟩", "glide_plane": "{110}", "defect": "Pd in place of Mo", "series": ["Substitutes for Mo, and its vacancy, at the 1/2⟨111⟩ 71° mixed dislocation in Mo, by defect", "Pd in place of Mo at the dislocations of Mo, by dislocation", "Substitutional Pd at the 1/2⟨111⟩ 71° mixed dislocation in bcc elements, by host"], "definition": "The defect's energy in the perfect crystal less that at its best place found at the core, each over the same cell without it, so that a positive value means attraction. The defect is defined by the atoms added and removed, and may take any shape.", "cell": "A periodic cell of 609 atoms, 8.1 Å long along the line, has two straight dislocations of opposite sign. Each lies 22 Å from the nearest other, and the cell was strained to cancel its mean normal stresses across the line, which leaves shear stresses of up to 0.6 GPa. One dislocation takes the defect.", "method": "Plane-wave PAW DFT in our DFT code, at 0 K, with no vibrations or spin–orbit coupling. Every run has a cutoff of 330 eV (the middle of its fade, and below the program's default for many elements) and Gaussian smearing of 0.25 eV. PBEsol relaxed the structures, at its own lattice. The values in r²SCAN and RPBE are single points on those, scaled to each one's own volume. Each supercell's energy follows our DFT code's search for lower electronic states, magnetic ones included. The reference is a perfect supercell of 216 atoms with the same length along the line. Forces are under 0.02 eV/Å, with the atoms over 11 Å across the line from the defect held, on a 1×1×2 k-mesh that is shifted by a quarter step. Half-shifted meshes of 2×2×8 and 3×3×8 in the two cells, run from the same moments with no new search, change PBEsol's binding by -0.03 eV, which is added to each method's value. They also decide between places within 0.08 eV.", "search": "At the core the learned potential PET-MAD made 33 relaxations, from unlike sites and from random leaps. DFT relaxed 6 structures: the lowest of those and some sites picked for their strain or bonding. The perfect crystal was searched likewise, with 1 in DFT.", "known_errors": "This kind of calculation narrowly missed its check against measurements. r²SCAN gave 9 of 13 bindings within a factor of 1.5 (median error 18%), while H in Al, N in Fe, O in Ta and Ag in Al were 36 to 70% too weak. Differences between like cases had 13 of 16 signs right, but a median error of 53%, where 50% was allowed. That covers only the hosts Al, Fe, Ni, Cu, Ag, Ta and W. In a test with embedded-atom potentials, this cell bound a vacancy 9% more strongly in W and 9% more strongly in Fe than a cell over twice as wide. In 5 DFT repeats, a line at least half as long again changed the binding by 0.015 eV (3%) on average. In 11 random cases, a search twice as wide and from another seed changed none by over 0.03 eV (3%). On nine bindings in Al, Cu, Mo and W, eight of them in smaller cells, r²SCAN in VASP differed by 0.012 eV (2%) on average, and by at most 0.035 eV (9%). On 27 in Al, Nb and Ta it differed by 0.029 eV (4%) on average, and most for Fe, whose moments differed too: by 0.12 eV (14%) in Ta, and by 0.23 eV in Nb, where our DFT code found no binding. In 58 tests of r²SCAN, PBEsol and RPBE on small cells, these settings gave forces within 0.5% of those at 600 eV with the default cores.", "binding_energy_eV": {"PBEsol": 0.82, "r²SCAN": 0.88, "RPBE": 0.85}, "agreement": "All find attraction. They span 0.06 eV, or 7% of their mean size.", "by_place": {"about": "PBEsol's binding at each unlike place that it relaxed, on the relaxations' mesh, plus the finer meshes' change of the best place's binding. So the other rows can be 0.1 eV off.", "columns": ["x from the core's middle (Å)", "y", "the clean site's volume (% over the crystal's)", "nearest atoms", "binding (eV)"], "rows": [[-1.0, 1.9, 12.4, "11 Mo at 2.61–3.25 Å", 0.82], [-1.2, -0.5, -3.4, "12 Mo at 2.52–3.08 Å", 0.82], [1.1, 1.9, 11.9, "11 Mo at 2.61–3.25 Å", 0.81], [1.2, -0.5, -3.1, "12 Mo at 2.52–3.09 Å", 0.79], [0.0, -2.8, -4.9, "14 Mo at 2.65–3.05 Å", 0.17], [-18.5, 0.2, 0.0, "14 Mo at 2.75–3.08 Å", 0.03, "between the dislocations"]]}, "structures_in_PBEsol": {"about": "Of the main states. Atoms are given in Å from the guest, with z along the line, and at the core y normal to {110}. The crystal's nearest neighbours are 2.71 Å apart. A Löwdin charge depends on its basis, and suits only a comparison of the two places.", "clean_core": {"atoms_unlike_the_crystal's_by_common_neighbour_analysis_in_2.71_ang_of_line": {"other": 4}}, "at_the_core": {"ang_from_the_core's_middle": 2.1, "side": "away from the extra half-plane (stretched)", "clean_site's_Voronoi_volume_percent_over_the_crystal's": 12.4, "nearest_atoms": "11 Mo at 2.61–3.25 Å", "ang_off_its_site": 0.51, "host_atoms_that_moved_over_0.3_bonds": 0, "Lowdin_charge_e": 0.24, "moment_added_to_the_cell_muB": 0.0, "atoms": ["Pd 0.00 0.00 0.00", "Mo 1.14 2.19 -0.87", "Mo -0.18 -2.35 -1.29", "Mo -0.11 -2.31 1.44", "Mo -0.60 0.03 2.68", "Mo -0.51 -0.04 -2.81", "Mo -1.71 2.15 0.87", "Mo 2.70 0.02 1.15", "Mo 1.08 2.08 1.88", "Mo 2.66 0.05 -1.58", "Mo 2.15 -2.34 -0.43", "Mo -1.66 2.13 -1.82", "Mo -2.46 -2.19 0.62", "Mo -3.26 0.10 -1.05", "Mo -3.29 0.11 1.66", "Mo 2.17 -2.35 2.29", "Mo -2.49 -2.23 -2.11"]}, "in_the_perfect_crystal": {"nearest_atoms": "14 Mo at 2.75–3.09 Å", "ang_off_its_site": 0.01, "host_atoms_that_moved_over_0.3_bonds": 0, "Lowdin_charge_e": 0.27, "moment_added_to_the_cell_muB": 0.0, "atoms": ["Pd 0.00 0.00 0.00", "Mo 0.01 0.01 -2.75", "Mo 0.00 0.00 2.75", "Mo -1.30 -2.25 0.92", "Mo -2.60 0.01 -0.92", "Mo 1.31 -2.25 -0.92", "Mo 2.60 0.01 0.92", "Mo 1.30 2.26 -0.91", "Mo -1.30 2.26 0.92", "Mo -1.25 -2.17 -1.78", "Mo 1.26 -2.17 1.78", "Mo -1.25 2.18 -1.78", "Mo -2.51 0.01 1.79", "Mo 2.52 0.01 -1.78", "Mo 1.26 2.18 1.79"]}}, "run_times": ["PBEsol relaxation of the host alone in the dipole's cell, with a search for lower electronic states, in our DFT code (609 atoms): 175 s on one H200.", "a search of a defect's sites and shapes, with the learned potential PET-MAD, 2 runs (216 to 609 atoms): 45 to 135 s each on 16 vCPUs (AMD EPYC, Intel Xeon).", "PBEsol relaxation of the defect in the dipole's cell, with a search for lower electronic states, in our DFT code, 6 runs (609 atoms): 166 to 188 s each on one H100.", "PBEsol single point of the host alone in the dipole's cell, on a finer mesh, in our DFT code (609 atoms): 94 s on one H100.", "PBEsol single point of the defect in the dipole's cell, on a finer mesh, in our DFT code, 3 runs (609 atoms): 143 to 175 s each on one H100.", "r²SCAN single point of the defect in the dipole's cell, with a search for lower electronic states, in our DFT code (609 atoms): 272 s on one H100.", "r²SCAN single point of the host alone in the dipole's cell, with a search for lower electronic states, in our DFT code (609 atoms): 256 s on one H100.", "RPBE single point of the defect in the dipole's cell, with a search for lower electronic states, in our DFT code (609 atoms): 160 s on one H100.", "RPBE single point of the host alone in the dipole's cell, with a search for lower electronic states, in our DFT code (609 atoms): 140 s on one H200.", "PBEsol relaxation of the host alone in the perfect supercell, with a search for lower electronic states, in our DFT code (216 atoms): 694 s on 16 vCPUs (AMD EPYC).", "PBEsol relaxation of the defect in the perfect supercell, with a search for lower electronic states, in our DFT code (216 atoms): 1,231 s on 16 vCPUs (AMD EPYC).", "PBEsol single point of the host alone in the perfect supercell, on a finer mesh, in our DFT code (216 atoms): 24 s on one H100.", "PBEsol single point of the defect in the perfect supercell, on a finer mesh, in our DFT code (216 atoms): 25 s on one H200.", "r²SCAN single point of the defect in the perfect supercell, with a search for lower electronic states, in our DFT code (216 atoms): 1,987 s on 16 vCPUs (Intel Xeon).", "r²SCAN single point of the host alone in the perfect supercell, with a search for lower electronic states, in our DFT code (216 atoms): 1,395 s on 16 vCPUs (AMD EPYC).", "RPBE single point of the defect in the perfect supercell, with a search for lower electronic states, in our DFT code (216 atoms): 1,632 s on 16 vCPUs (AMD EPYC).", "RPBE single point of the host alone in the perfect supercell, with a search for lower electronic states, in our DFT code (216 atoms): 748 s on 16 vCPUs (AMD EPYC)."]}